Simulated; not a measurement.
{"series": "Pairs of an interstitial O with a defect on a site of Si in silicon, at the charge -1", "what_changes": "the partner", "about": "These values are gathered from the members' own records, and the series may have further members that aren't given here. A pair of members is compared in the methods that have both. The methods disagree on it if two put it in opposite orders, each by more than any stated margin, and it's otherwise too close to tell if one is within that margin. Signs are counted likewise. A percentage is null where the mean size is within the margin. Agreement between methods doesn't show that they're right.", "quantities": [{"quantity": "the relaxation volume with the Fermi level tied to the valence band's edge, in Å³", "methods_and_checks": ["Plane-wave PAW DFT, from supercells' stresses, with each method on its own lattice. Against measurements, and as a share of their mean size, HSE06 missed the volumes of 12 dopants in Si, Ge, GaAs and diamond by 20% on average, the pressure shifts of 16 levels in Si, Ge, GaAs and InP by 19%, and the traceless dipoles of 6 defects in Si and diamond by 26%, with every clear sign right. Most of those levels' shifts are largely the band's own. No other host was checked, and so no oxide or nitride."], "members": [{"member": "Al on a site of Si", "HSE06": 16.3, "DD-r²SCAN": 16.1, "r²SCAN": 16.1}, {"member": "Au on a site of Si", "HSE06": 13.1, "DD-r²SCAN": 13.0, "r²SCAN": 13.1}, {"member": "B on a site of Si", "HSE06": -6.1, "DD-r²SCAN": -6.1, "r²SCAN": -6.2}, {"member": "N on a site of Si", "HSE06": -10.2, "DD-r²SCAN": -9.9, "r²SCAN": -9.9}, {"member": "Pt on a site of Si", "HSE06": 10.2, "DD-r²SCAN": 10.1, "r²SCAN": 10.2}, {"member": "Zn on a site of Si", "HSE06": 13.5, "DD-r²SCAN": 12.5, "r²SCAN": 12.3}, {"member": "a vacancy of Si", "HSE06": -11.7, "DD-r²SCAN": -11.3, "r²SCAN": -11.2}], "agreement": {"margin": 0.7, "all methods": {"on_each_member's_sign": {"agree": 7, "disagree": 0}, "on_each_pair's_order": {"agree": 20, "disagree": 0, "too_close_to_tell": 1}}, "DD-r²SCAN against HSE06": {"on_each_member's_sign": {"agree": 7, "disagree": 0}, "on_each_pair's_order": {"agree": 20, "disagree": 0, "too_close_to_tell": 1}, "mean_difference": -0.1, "mean_absolute_difference_as_percent_of_the_mean_size": 2.6, "mean_absolute_difference_in_changes_between_members_as_percent_of_their_mean_size": 3.5}, "r²SCAN against HSE06": {"on_each_member's_sign": {"agree": 7, "disagree": 0}, "on_each_pair's_order": {"agree": 20, "disagree": 0, "too_close_to_tell": 1}, "mean_difference": -0.1, "mean_absolute_difference_as_percent_of_the_mean_size": 2.8, "mean_absolute_difference_in_changes_between_members_as_percent_of_their_mean_size": 4.1}}}]}